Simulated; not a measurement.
{"formula": "Sr(AsF6)2", "space_group": "I-42d", "property": "infrared spectrum", "method": {"name": "r²SCAN, from the harmonic vibrations at Γ and the Born charges", "program": "dft", "known_error": "In our tests of r²SCAN on 200 measured infrared and Raman lines of 41 crystals, half of the frequencies were within 1.6% and nine in ten within 7%, soft ones worst, but no intensity was compared with a measurement."}, "notes": ["By symmetry, the optical modes are 10A1 + 11B1, seen in Raman spectra alone; 10B2 + 23E, seen in both Raman and infrared spectra; and 10A2, seen in neither.", "Only a few kinds of bond are examined in naming a mode's motion, so it may also stretch others.", "The lines are at their harmonic, transverse frequencies. Stability away from Γ wasn't calculated. Intensities are areas, averaged over directions and for a mole of the formula as it's written. A relative one has the largest as 100, and is null where symmetry forbids the line. Brackets give the direction of the field that is absorbed. Only the main shares of the kinetic energy are given.", "The remaining notes are on the crystal's structure and ground state.", "The gap of a halide in r²SCAN is typically 25 to 35% too narrow, by our tests."], "caution": "Some of these results are doubtful; see the notes after them.", "values": {"infrared_active_lines": 33, "strongest_line_cm-1": 621, "its_intensity_km_per_mol": 863, "total_intensity_km_per_mol": 2903, "highest_polar_longitudinal_frequency_cm-1": 765, "lines": [{"frequency_cm-1": 16, "symmetry": "E (⊥ c)", "relative_intensity": 0, "raman_active": true, "kinetic_energy": "F 64%, As 34%", "motion": "shifts AsF₆ groups"}, {"frequency_cm-1": 27, "symmetry": "E (⊥ c)", "relative_intensity": 0, "raman_active": true, "kinetic_energy": "F 55%, As 34%", "motion": "shifts AsF₆ groups"}, {"frequency_cm-1": 35, "symmetry": "E (⊥ c)", "relative_intensity": 0, "raman_active": true, "kinetic_energy": "F 51%, Sr 24%, As 24%", "motion": "shifts AsF₆ groups"}, {"frequency_cm-1": 51, "symmetry": "B1", "relative_intensity": null, "raman_active": true, "kinetic_energy": "F 60%, As 24%, Sr 15%"}, {"frequency_cm-1": 58, "symmetry": "E (⊥ c)", "relative_intensity": 0, "raman_active": true, "kinetic_energy": "F 86%", "motion": "turns AsF₆ groups"}, {"frequency_cm-1": 65, "symmetry": "E (⊥ c)", "relative_intensity": 0, "raman_active": true, "kinetic_energy": "F 90%", "motion": "turns AsF₆ groups"}, {"frequency_cm-1": 76, "symmetry": "A1", "relative_intensity": null, "raman_active": true, "kinetic_energy": "F 83%, As 17%"}, {"frequency_cm-1": 78, "symmetry": "B2 (∥ c)", "relative_intensity": 0, "raman_active": true, "kinetic_energy": "F 99%", "motion": "turns AsF₆ groups"}, {"frequency_cm-1": 79, "symmetry": "A2", "relative_intensity": null, "raman_active": false, "kinetic_energy": "F 75%, As 25%", "motion": "shifts AsF₆ groups"}, {"frequency_cm-1": 80, "symmetry": "B1", "relative_intensity": null, "raman_active": true, "kinetic_energy": "F 85%", "motion": "turns AsF₆ groups"}, {"frequency_cm-1": 86, "symmetry": "A1", "relative_intensity": null, "raman_active": true, "kinetic_energy": "F 78%, As 22%", "motion": "shifts AsF₆ groups"}, {"frequency_cm-1": 92, "symmetry": "E (⊥ c)", "relative_intensity": 1, "raman_active": true, "kinetic_energy": "F 94%", "motion": "turns AsF₆ groups"}, {"frequency_cm-1": 97, "symmetry": "A2", "relative_intensity": null, "raman_active": false, "kinetic_energy": "F 85%, As 15%", "motion": "turns AsF₆ groups"}, {"frequency_cm-1": 103, "symmetry": "E (⊥ c)", "relative_intensity": 0, "raman_active": true, "kinetic_energy": "F 89%", "motion": "turns AsF₆ groups"}, {"frequency_cm-1": 140, "symmetry": "E (⊥ c)", "relative_intensity": 6, "raman_active": true, "kinetic_energy": "Sr 57%, F 37%"}, {"frequency_cm-1": 153, "symmetry": "E (⊥ c)", "relative_intensity": 10, "raman_active": true, "kinetic_energy": "Sr 57%, F 33%"}, {"frequency_cm-1": 159, "symmetry": "B1", "relative_intensity": null, "raman_active": true, "kinetic_energy": "Sr 76%, F 20%"}, {"frequency_cm-1": 159, "symmetry": "B2 (∥ c)", "relative_intensity": 13, "raman_active": true, "kinetic_energy": "Sr 77%, F 18%"}, {"frequency_cm-1": 219, "symmetry": "A2", "relative_intensity": null, "raman_active": false, "kinetic_energy": "F 100%", "motion": "bends AsF₆ groups"}, {"frequency_cm-1": 222, "symmetry": "B1", "relative_intensity": null, "raman_active": true, "kinetic_energy": "F 100%", "motion": "bends AsF₆ groups"}, {"frequency_cm-1": 222, "symmetry": "B2 (∥ c)", "relative_intensity": 0, "raman_active": true, "kinetic_energy": "F 100%", "motion": "bends AsF₆ groups"}, {"frequency_cm-1": 224, "symmetry": "A1", "relative_intensity": null, "raman_active": true, "kinetic_energy": "F 100%", "motion": "bends AsF₆ groups"}, {"frequency_cm-1": 245, "symmetry": "A2", "relative_intensity": null, "raman_active": false, "kinetic_energy": "F 100%", "motion": "bends AsF₆ groups"}, {"frequency_cm-1": 246, "symmetry": "B2 (∥ c)", "relative_intensity": 0, "raman_active": true, "kinetic_energy": "F 98%", "motion": "bends AsF₆ groups"}, {"frequency_cm-1": 250, "symmetry": "E (⊥ c)", "relative_intensity": 5, "raman_active": true, "kinetic_energy": "F 98%", "motion": "bends AsF₆ groups"}, {"frequency_cm-1": 253, "symmetry": "A1", "relative_intensity": null, "raman_active": true, "kinetic_energy": "F 100%", "motion": "bends AsF₆ groups"}, {"frequency_cm-1": 254, "symmetry": "B1", "relative_intensity": null, "raman_active": true, "kinetic_energy": "F 96%", "motion": "bends AsF₆ groups"}, {"frequency_cm-1": 257, "symmetry": "E (⊥ c)", "relative_intensity": 0, "raman_active": true, "kinetic_energy": "F 96%", "motion": "bends AsF₆ groups"}, {"frequency_cm-1": 345, "symmetry": "E (⊥ c)", "relative_intensity": 0, "raman_active": true, "kinetic_energy": "F 100%", "motion": "bends AsF₆ groups"}, {"frequency_cm-1": 349, "symmetry": "A2", "relative_intensity": null, "raman_active": false, "kinetic_energy": "F 98%", "motion": "bends AsF₆ groups"}, {"frequency_cm-1": 350, "symmetry": "E (⊥ c)", "relative_intensity": 0, "raman_active": true, "kinetic_energy": "F 98%", "motion": "bends AsF₆ groups"}, {"frequency_cm-1": 351, "symmetry": "B2 (∥ c)", "relative_intensity": 0, "raman_active": true, "kinetic_energy": "F 98%", "motion": "bends AsF₆ groups"}, {"frequency_cm-1": 354, "symmetry": "A1", "relative_intensity": null, "raman_active": true, "kinetic_energy": "F 100%", "motion": "bends AsF₆ groups"}, {"frequency_cm-1": 355, "symmetry": "B1", "relative_intensity": null, "raman_active": true, "kinetic_energy": "F 100%", "motion": "bends AsF₆ groups"}, {"frequency_cm-1": 366, "symmetry": "B2 (∥ c)", "relative_intensity": 13, "raman_active": true, "kinetic_energy": "F 76%, As 23%", "motion": "bends AsF₆ groups"}, {"frequency_cm-1": 368, "symmetry": "A1", "relative_intensity": null, "raman_active": true, "kinetic_energy": "F 80%, As 20%", "motion": "bends AsF₆ groups"}, {"frequency_cm-1": 370, "symmetry": "A2", "relative_intensity": null, "raman_active": false, "kinetic_energy": "F 85%", "motion": "bends AsF₆ groups"}, {"frequency_cm-1": 378, "symmetry": "E (⊥ c)", "relative_intensity": 41, "raman_active": true, "kinetic_energy": "F 62%, As 37%", "motion": "bends AsF₆ groups"}, {"frequency_cm-1": 380, "symmetry": "B1", "relative_intensity": null, "raman_active": true, "kinetic_energy": "F 90%", "motion": "bends AsF₆ groups"}, {"frequency_cm-1": 392, "symmetry": "E (⊥ c)", "relative_intensity": 0, "raman_active": true, "kinetic_energy": "F 72%, As 27%", "motion": "bends AsF₆ groups"}, {"frequency_cm-1": 396, "symmetry": "B2 (∥ c)", "relative_intensity": 21, "raman_active": true, "kinetic_energy": "F 90%", "motion": "bends AsF₆ groups"}, {"frequency_cm-1": 399, "symmetry": "E (⊥ c)", "relative_intensity": 0, "raman_active": true, "kinetic_energy": "F 71%, As 28%", "motion": "bends AsF₆ groups"}, {"frequency_cm-1": 402, "symmetry": "B1", "relative_intensity": null, "raman_active": true, "kinetic_energy": "F 80%, As 20%", "motion": "bends AsF₆ groups"}, {"frequency_cm-1": 403, "symmetry": "A1", "relative_intensity": null, "raman_active": true, "kinetic_energy": "F 89%", "motion": "bends AsF₆ groups"}, {"frequency_cm-1": 404, "symmetry": "E (⊥ c)", "relative_intensity": 6, "raman_active": true, "kinetic_energy": "F 70%, As 27%", "motion": "bends AsF₆ groups"}, {"frequency_cm-1": 413, "symmetry": "A2", "relative_intensity": null, "raman_active": false, "kinetic_energy": "F 89%", "motion": "bends AsF₆ groups"}, {"frequency_cm-1": 542, "symmetry": "A1", "relative_intensity": null, "raman_active": true, "kinetic_energy": "F 100%", "motion": "stretches As–F antisymmetrically"}, {"frequency_cm-1": 542, "symmetry": "B2 (∥ c)", "relative_intensity": 4, "raman_active": true, "kinetic_energy": "F 99%", "motion": "stretches As–F antisymmetrically"}, {"frequency_cm-1": 545, "symmetry": "B1", "relative_intensity": null, "raman_active": true, "kinetic_energy": "F 100%", "motion": "stretches As–F antisymmetrically"}, {"frequency_cm-1": 548, "symmetry": "E (⊥ c)", "relative_intensity": 0, "raman_active": true, "kinetic_energy": "F 97%", "motion": "stretches As–F antisymmetrically"}, {"frequency_cm-1": 554, "symmetry": "E (⊥ c)", "relative_intensity": 10, "raman_active": true, "kinetic_energy": "F 96%", "motion": "stretches As–F antisymmetrically"}, {"frequency_cm-1": 569, "symmetry": "A2", "relative_intensity": null, "raman_active": false, "kinetic_energy": "F 100%", "motion": "stretches As–F antisymmetrically"}, {"frequency_cm-1": 621, "symmetry": "E (⊥ c)", "relative_intensity": 100, "raman_active": true, "kinetic_energy": "F 75%, As 25%", "motion": "stretches As–F antisymmetrically"}, {"frequency_cm-1": 632, "symmetry": "E (⊥ c)", "relative_intensity": 6, "raman_active": true, "kinetic_energy": "F 71%, As 29%", "motion": "stretches As–F antisymmetrically"}, {"frequency_cm-1": 646, "symmetry": "B2 (∥ c)", "relative_intensity": 21, "raman_active": true, "kinetic_energy": "F 92%", "motion": "stretches As–F"}, {"frequency_cm-1": 650, "symmetry": "A2", "relative_intensity": null, "raman_active": false, "kinetic_energy": "F 93%", "motion": "stretches As–F"}, {"frequency_cm-1": 653, "symmetry": "B1", "relative_intensity": null, "raman_active": true, "kinetic_energy": "F 94%", "motion": "stretches As–F"}, {"frequency_cm-1": 653, "symmetry": "A1", "relative_intensity": null, "raman_active": true, "kinetic_energy": "F 94%", "motion": "stretches As–F"}, {"frequency_cm-1": 734, "symmetry": "B2 (∥ c)", "relative_intensity": 39, "raman_active": true, "kinetic_energy": "F 80%, As 20%", "motion": "stretches As–F antisymmetrically"}, {"frequency_cm-1": 737, "symmetry": "E (⊥ c)", "relative_intensity": 35, "raman_active": true, "kinetic_energy": "F 72%, As 28%", "motion": "stretches As–F antisymmetrically"}, {"frequency_cm-1": 741, "symmetry": "A1", "relative_intensity": null, "raman_active": true, "kinetic_energy": "F 77%, As 23%", "motion": "stretches As–F antisymmetrically"}, {"frequency_cm-1": 742, "symmetry": "A2", "relative_intensity": null, "raman_active": false, "kinetic_energy": "F 77%, As 23%", "motion": "stretches As–F antisymmetrically"}, {"frequency_cm-1": 742, "symmetry": "E (⊥ c)", "relative_intensity": 0, "raman_active": true, "kinetic_energy": "F 73%, As 27%", "motion": "stretches As–F antisymmetrically"}, {"frequency_cm-1": 752, "symmetry": "B1", "relative_intensity": null, "raman_active": true, "kinetic_energy": "F 74%, As 25%", "motion": "stretches As–F antisymmetrically"}]}, "structure": {"cell": {"a": 7.994, "c": 16.248}, "sites": [["Sr", "4a", 0, 0, 0], ["As", "8c", 0, 0, 0.2202], ["F", "16e", 0.0506, 0.1398, 0.8601], ["F", "16e", 0.0553, 0.1456, 0.7087], ["F", "16e", 0.0756, 0.2075, 0.2169]], "relaxed_in": "r²SCAN", "starting_structure": "a guess, made by putting other elements into another crystal's structure, and relaxing or resizing it with learned potentials"}, "ground_state": {"method": "r²SCAN", "program": "dft", "energy_above_hull_meV_per_atom": 0, "magnetic_order": "none"}, "notes_on_the_results": {"notes": ["The Born charges, as means over directions and each element's atoms, are 2.43 for Sr, 3.79 for As and −0.83 for F. A line's dipole needn't follow from the mean Born charges, since their principal values run from −1.70 to −0.50 for F.", "The polar mode at 16 cm⁻¹ is so soft that a small error in the forces would move it far.", "The lowest vibration at Γ, at 16 cm⁻¹, is too near zero to tell whether the crystal would distort.", "The stiffness against its softest strain is too small, or too uncertain, to tell whether the structure is mechanically stable."]}, "run_times": {"this_property": ["r²SCAN DFPT Γ-point phonons, permittivity and Born charges with their ground state (30 atoms, 16 k-points): 17 min on 16 vCPUs (Intel Xeon)."]}}